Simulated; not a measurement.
{"material": "Al4Ca", "structure_type": "space group I4/mmm", "space_group": "I4/mmm (139)", "method": "Plane-wave PAW DFT, on a perfect, fully ordered crystal. r²SCAN, PBEsol and RPBE each relaxed it at 0 K within its space group, and searched its primitive cell for a lower electronic or magnetic state. Each keeps its own lattice. The main method is r²SCAN, whose lattice and moments any further method takes, with no such search. Spin–orbit coupling is left out unless it's named. The values are thermal means at 295 K over the interpolated bands' Fermi surface, of both spins. ρλ is the resistivity times the mean free path if every state has the same path, and at equal specularity and reflection a lower one usually means that walls and grain boundaries cost less. Its mean is that of the mean conductivity. The ballistic conductance is per area of the named plane. Sheets are counted in the double-zone scheme where the space group sticks bands together. These values have no lab check of their own.", "conventional_cell_by_method": {"r²SCAN": {"a_A": 4.3331, "c_A": 11.1918}, "PBEsol": {"a_A": 4.2968, "c_A": 11.2075}, "RPBE": {"a_A": 4.3897, "c_A": 11.3197}}, "primitive_cell_in_r²SCAN": {"vectors_A": [[-2.1666, 2.1666, 5.5959], [2.1666, -2.1666, 5.5959], [2.1666, 2.1666, -5.5959]], "fractional_sites": [["Ca", 0.0, 0.0, 0.0], ["Al", 0.75, 0.25, 0.5], ["Al", 0.3863, 0.3863, 0.0], ["Al", 0.6137, 0.6137, 0.0], ["Al", 0.25, 0.75, 0.5]]}, "by_method": {"r²SCAN": {"rho_lambda_1e-16_ohm_m2": {"along a": 15.5, "along c": 37.2, "mean": 19.2}, "ballistic_conductance_1e15_S_m2": {"(001)": 0.257, "(100)": 0.446, "(110)": 0.449, "(101)": 0.425, "(111)": 0.438, "mean over all planes": 0.39}, "area_of_both_spins_per_A2": 15.9, "mean_speed_1e5_m_s": 8.51, "states_per_eV_and_atom": 0.275}, "PBEsol": {"rho_lambda_1e-16_ohm_m2": {"along a": 14.4, "along c": 28.4, "mean": 17.2}, "ballistic_conductance_1e15_S_m2": {"(001)": 0.31, "(100)": 0.486, "(110)": 0.49, "(101)": 0.466, "(111)": 0.481, "mean over all planes": 0.436}, "area_of_both_spins_per_A2": 17.8, "mean_speed_1e5_m_s": 7.84, "states_per_eV_and_atom": 0.332}, "RPBE": {"rho_lambda_1e-16_ohm_m2": {"along a": 14.7, "along c": 37.7, "mean": 18.5}, "ballistic_conductance_1e15_S_m2": {"(001)": 0.255, "(100)": 0.467, "(110)": 0.471, "(101)": 0.445, "(111)": 0.459, "mean over all planes": 0.406}, "area_of_both_spins_per_A2": 16.5, "mean_speed_1e5_m_s": 8.24, "states_per_eV_and_atom": 0.31}, "r²SCAN with spin–orbit coupling": {"rho_lambda_1e-16_ohm_m2": {"along a": 15.6, "along c": 37.2, "mean": 19.3}, "ballistic_conductance_1e15_S_m2": {"(001)": 0.257, "(100)": 0.445, "(110)": 0.448, "(101)": 0.424, "(111)": 0.437, "mean over all planes": 0.389}, "area_of_both_spins_per_A2": 15.8, "mean_speed_1e5_m_s": 8.5, "states_per_eV_and_atom": 0.274}, "LAK": {"rho_lambda_1e-16_ohm_m2": {"along a": 15.8, "along c": 38.2, "mean": 19.7}, "ballistic_conductance_1e15_S_m2": {"(001)": 0.253, "(100)": 0.437, "(110)": 0.44, "(101)": 0.416, "(111)": 0.429, "mean over all planes": 0.381}, "area_of_both_spins_per_A2": 15.5, "mean_speed_1e5_m_s": 8.55, "states_per_eV_and_atom": 0.269}, "TASK": {"rho_lambda_1e-16_ohm_m2": {"along a": 17.9, "along c": 37.5, "mean": 21.6}, "ballistic_conductance_1e15_S_m2": {"(001)": 0.248, "(100)": 0.392, "(110)": 0.394, "(101)": 0.373, "(111)": 0.385, "mean over all planes": 0.347}, "area_of_both_spins_per_A2": 14.1, "mean_speed_1e5_m_s": 8.7, "states_per_eV_and_atom": 0.245}, "HSE06": {"rho_lambda_1e-16_ohm_m2": {"along a": 15.3, "along c": 40.8, "mean": 19.3}, "ballistic_conductance_1e15_S_m2": {"(001)": 0.243, "(100)": 0.451, "(110)": 0.453, "(101)": 0.429, "(111)": 0.441, "mean over all planes": 0.389}, "area_of_both_spins_per_A2": 15.9, "mean_speed_1e5_m_s": 9.5, "states_per_eV_and_atom": 0.247}}, "mean_rho_lambda": {"range_across_methods_as_percent_of_their_mean": 23.0, "over_copper's_in_the_same_functional": {"r²SCAN": 2.93, "PBEsol": 2.64, "RPBE": 2.67, "r²SCAN with spin–orbit coupling": 2.93, "LAK": 2.98, "TASK": 3.29, "HSE06": 2.93}}, "sheets_in_r²SCAN_at_0_K_with_at_least_1_percent_of_the_area": [{"copies": 1, "form": "closed, around holes", "percent_of_the_area": 47.0, "mean_speed_1e5_m_s": 9.89}, {"copies": 1, "form": "open", "percent_of_the_area": 39.0, "mean_speed_1e5_m_s": 7.51}, {"copies": 1, "form": "closed, around electrons", "percent_of_the_area": 4.9, "mean_speed_1e5_m_s": 6.79}, {"copies": 2, "form": "closed, around electrons", "percent_of_the_area": 9.1, "mean_speed_1e5_m_s": 5.99}], "percent_of_the_projected_states_within_0.1_eV_of_the_Fermi_level_in_r²SCAN": {"Ca s": 4, "Ca p": 1, "Ca d": 8, "Al s": 22, "Al p": 62, "Al d": 4}, "run_times": ["r²SCAN relaxation of the crystal, with a search for lower electronic states, in the DFT code (5 atoms): 234 s on 16 vCPUs (AMD EPYC).", "PBEsol relaxation of the crystal, with a search for lower electronic states, in the DFT code (5 atoms): 108 s on 32 vCPUs (AMD EPYC).", "RPBE relaxation of the crystal, with a search for lower electronic states, in the DFT code (5 atoms): 152 s on 32 vCPUs (AMD EPYC).", "r²SCAN Fermi surface, in the DFT code (5 atoms): 13 s on 16 vCPUs (AMD EPYC).", "PBEsol Fermi surface, in the DFT code (5 atoms): 7 s on 16 vCPUs (AMD EPYC).", "RPBE Fermi surface, in the DFT code (5 atoms): 13 s on 16 vCPUs (AMD EPYC).", "r²SCAN with spin–orbit coupling Fermi surface, in the DFT code (5 atoms): 25 s on 16 vCPUs (AMD EPYC).", "LAK Fermi surface, in the DFT code (5 atoms): 15 s on 16 vCPUs (AMD EPYC).", "TASK Fermi surface, in the DFT code (5 atoms): 13 s on 16 vCPUs (AMD EPYC).", "HSE06 Fermi surface, in the DFT code (5 atoms): 14 s on 16 vCPUs (AMD EPYC)."]}